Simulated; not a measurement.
{"reaction": "WCl5 + CH3C(O)OH → W(CH3C(O)O)Cl4 + HCl", "what": "Protolysis in the gas: the CH3C(O)O of CH3C(O)OH takes the place of Cl on W, and that leaves with its H.", "abbreviations": {"CH3C(O)O": "acetate"}, "about": "One reaction of two uncharged molecules in the gas. The first is a precursor for atomic layer or chemical vapour deposition, a fragment of one or the product of its earlier exchanges, and the other a co-reactant, etchant, by-product or radical that it may meet. Such reactions run where doses overlap, and are only analogues of those on a surface. The reaction was listed by rule, so the same pair may react faster in another way, and its molecules may never have been made. Each is taken as a monomer, though some, such as BH3 and many of Al's, dimerise. Formulas show which atoms are joined, and no multiple bonds.", "method": {"program": "PySCF 2.15.1, in Gaussian basis sets with density fitting. Elements beyond Kr have scalar-relativistic core potentials, and lighter ones no relativity.", "search": "The learned potential OrbMol-v2 searched each molecule's shapes, conformers and spins. It sought the path from random guesses with the bonds half made, and by drawing the free molecules together, and followed each saddle down on both sides. Isomers of one complex are taken to interconvert freely.", "structures": "The lowest few forms of each molecule and the lowest path's saddles were relaxed in ωB97X-D3(BJ), in def2-TZVP with def2-SVP on C and H. So were that path's intermediates, and the reactants' complex and the deepest one where the potential binds them by over 34 kJ/mol, in one whole spin. That functional also gave the harmonic vibrations (by finite differences), the dipoles, the Mayer bond orders and the Hirshfeld charges, whose free atoms are spherical, spin-restricted Hartree–Fock ones.", "energies": "Single points on those structures in def2-TZVPD, with no counterpoise correction. ωB97M-V is the main method, and each molecule has the spin that is lowest in it. Open shells are unrestricted, and so is a singlet saddle, pair's complex or molecule with a partly filled d shell, where ωB97X-D3(BJ) finds that lower. Those states were tested for stability only in that functional, from which the others start. The d⁰ molecules of Cr, Ru and Os were tested too, unless a doubt says otherwise, but are taken as open shells only where all four functionals prefer that by 8 kJ/mol or more, since exact exchange favours it. Other singlet molecules are restricted and untested. r²SCAN has no exact exchange, and usually puts barriers too low. Spin–orbit coupling is left out, but for the levels of free O, OH and halogen atoms, which are from separate first-order PBE0 runs in our DFT code.", "thermal_terms": "Ideal gases at 1 bar, of rigid rotors with unscaled harmonic vibrations, each in one conformer. The entropy of modes under about 100 cm⁻¹ is damped by Grimme's formula. All the methods share these terms.", "rates": "Transition-state theory from the free reactants over each saddle, with Eckart's tunnelling. That is in series with their meeting, as hard spheres 5 Å across, and with the products' parting, by detailed balance with such a meeting (or for a single product, with its falling apart at kT/h). They're forward rates, in the limit of high pressure, with any complex in a steady state. An error of 10 kJ/mol changes one eightfold at 300 °C. The shared entropies' error can be tenfold too, and isn't in the spread."}, "known_errors": ["Against measurements on small molecules, ωB97M-V missed three of our five marks. Its reaction enthalpies are off by 7 kJ/mol on average (8%) in 27 cases with no transition metal, which passed, and by 20 (24%) in 14 with one, which missed. Its 16 rates of abstraction are off threefold on average, which passed. Its 12 other rates are off twentyfold, and their changes between like cases by 106%, which missed. The worst are its only two of transition metals: Ti(NMe2)4 with NH3 is ten million times too slow, for no known reason, and Fe(CO)4 with H2, which changes spin, 20,000 times too fast. Its 20 activation energies are off by 7 kJ/mol (42%), which missed. In that order CCSD(T), which lacks that Ti case, is off by 6%, 16%, elevenfold, eightfold and 21%. Four more cases have no calculated rate. Nearly all the rates are of silanes and germanes, and none is of Mo, W, Ru, Rh or Ir, nor of an exchange between centres, a silylation, an addition to an oxo or a transfer of O.", "In 47 random cases with a rate, most of them small, a separate search from other random starts gave one over ten times higher in 1 (2%), by 300,000 times, and over ten times lower in 2.", "DFT refines only the potential's lowest saddle for a stage, unless that fails. "], "molecules": {"WCl5": {"spin": "doublet", "reacting_bonds": ["W–Cl 2.30 Å, order 1.10"], "charges_e": ["W +0.51"], "dipole_D": 0.77, "symmetry_number": 6}, "CH3C(O)OH": {"spin": "singlet", "reacting_bonds": ["H–O 0.97 Å, order 0.95"], "dipole_D": 1.77, "symmetry_number": 1}, "W(CH3C(O)O)Cl4": {"spin": "doublet", "reacting_bonds": ["W–O 2.10 Å, order 0.63; summed over that group's 2 donor atoms, 1.24"], "charges_e": ["W +0.55"], "dipole_D": 3.5, "symmetry_number": 2}, "HCl": {"spin": "singlet", "reacting_bonds": ["H–Cl 1.28 Å, order 0.99"], "dipole_D": 1.26, "symmetry_number": 1}}, "reaction_enthalpy_at_298_K_kJ_mol": {"ωB97M-V": -44.2, "PW6B95-D3(BJ)": -34.2, "PBE0-D3(BJ)": -29.9, "r²SCAN-D4": -42.9, "range": "14.3 kJ/mol, 38% of their mean size", "signs": "agree"}, "of_which_zero_point_kJ_mol": -11.2, "reaction_entropy_at_298_K_J_mol_K": -30.4, "ωB97M-V_reaction_free_energy_at_1_bar_kJ_mol": {"100 °C": -32.7, "200 °C": -29.8, "300 °C": -27.0, "400 °C": -24.3}, "paths": [{"whole_spin": "doublet", "tries": 192, "path": "The lowest found. A lower one may exist.", "stages": [{"saddle_between": "the reactants' complex and the products' complex, by descents in DFT", "imaginary_mode_cm-1": "143i", "enthalpy_over_the_free_reactants_at_298_K_kJ_mol": {"ωB97M-V": -12.4, "PW6B95-D3(BJ)": -3.9, "PBE0-D3(BJ)": -1.6, "r²SCAN-D4": -7.8, "range": "10.8 kJ/mol, of values near zero", "signs": "too near zero to tell"}, "of_which_zero_point_kJ_mol": -7.4, "entropy_at_298_K_J_mol_K": -160.1, "parting": ["W–Cl 2.72 Å, order 0.35", "H–O 4.04 Å, order 0.00"], "forming": ["W–O 1.84 Å, order 1.12; summed over that group's 2 donor atoms, 1.16", "H–Cl 1.29 Å, order 0.94"], "charge_on_the_first_reactants_atoms_e": -0.07, "spin_on_them": 1.01, "structure_Å": "W 0.00 0.00 0.00; Cl 2.00 0.42 -1.06; Cl 1.37 -0.02 2.35; Cl -1.91 -0.40 1.30; Cl -1.16 -0.01 -1.92; Cl 0.47 -2.23 0.14; C -1.99 3.23 0.94; H -2.37 3.96 1.66; H -1.82 3.69 -0.04; H -2.72 2.41 0.80; C -0.71 2.63 1.44; O -0.16 1.77 0.50; O -0.17 2.82 2.48; H 0.81 -1.09 2.80"}], "lowest_complexes_found": [{"what": "the reactants' complex", "enthalpy_over_the_free_reactants_at_298_K_kJ_mol": {"ωB97M-V": -95.7, "PW6B95-D3(BJ)": -89.6, "PBE0-D3(BJ)": -93.1, "r²SCAN-D4": -96.5, "range": "6.9 kJ/mol, 7% of their mean size", "signs": "agree"}, "entropy_at_298_K_J_mol_K": -165.1, "parting": ["W–Cl 2.39 Å, order 0.84", "H–O 1.00 Å, order 0.86"], "forming": ["W–O 2.18 Å, order 0.41", "H–Cl 2.02 Å, order 0.17"], "charge_on_the_first_reactants_atoms_e": -0.2, "spin_on_them": 0.97}]}], "rates": {"°C": [100, 200, 300, 400], "log10_rate_constant_cm3_per_molecule_and_s": {"ωB97M-V": [-13.1, -13.3, -13.4, -13.4], "PW6B95-D3(BJ)": [-14.3, -14.2, -14.1, -14.0], "PBE0-D3(BJ)": [-14.6, -14.5, -14.3, -14.2], "r²SCAN-D4": [-13.7, -13.8, -13.8, -13.7], "range": [1.5, 1.2, 0.9, 0.8]}, "ωB97M-V_log10_chance_per_collision": [-3.6, -3.8, -3.9, -4.0], "ωB97M-V_limited_at_300_°C_by": "a saddle", "ωB97M-V_tunnelling_factor_at_the_highest_saddle": [1.0, 1.0, 1.0, 1.0]}, "doubts": ["An open 5d shell has strong spin–orbit coupling, which is left out, and can move these energies by tens of kJ/mol.", "Some of these results are doubtful; see the notes after them."], "notes_on_the_results": {"doubts": ["On the potential the doublet saddle's descent towards the products stops in a strained form, about 21 kJ/mol over them. The way between the two wasn't sought, so the barrier may be higher.", "Its highest saddle lies below the free reactants in electronic energy, where transition-state theory overstates the rate. No barrier was sought on the way into the complex before it."]}, "run_times": ["search over shapes, conformers and spins, with the learned potential OrbMol-v2, 4 runs (2 to 12 atoms): 10 to 64 s each on 4 vCPUs (AMD EPYC).", "ωB97X-D3(BJ) relaxations and vibrations, and single points in four functionals, in PySCF, 2 runs (6 to 12 atoms): 1,793 to 4,811 s each on 16 vCPUs (AMD EPYC).", "ωB97X-D3(BJ) relaxations and vibrations, and single points in four functionals, in PySCF, 2 runs (2 to 8 atoms): 8 to 142 s each on 4 vCPUs (AMD EPYC).", "search for a reaction's path, with the learned potential OrbMol-v2, 2 runs (14 atoms): 619 to 669 s each on 16 vCPUs (AMD EPYC).", "ωB97X-D3(BJ) saddle search and vibrations, and single points in four functionals, in PySCF (14 atoms): 10,528 s on 16 vCPUs (AMD EPYC).", "ωB97X-D3(BJ) relaxation of a complex, its vibrations, and single points in four functionals, in PySCF (14 atoms): 4,132 s on 16 vCPUs (AMD EPYC)."]}